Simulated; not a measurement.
{"reaction": "MoHCp(CO)3 + SiH2 → Mo(SiH3)Cp(CO)3", "what": "Insertion in the gas: SiH2 inserts into the Mo–H bond.", "abbreviations": {"Cp": "cyclopentadienyl, C5H5"}, "about": "One reaction of two uncharged molecules in the gas. The first is a precursor for atomic layer or chemical vapour deposition, a fragment of one or the product of its earlier exchanges, and the other a co-reactant, etchant, by-product or radical that it may meet. Such reactions run where doses overlap, and are only analogues of those on a surface. The reaction was listed by rule, so the same pair may react faster in another way, and its molecules may never have been made. Each is taken as a monomer, though some, such as BH3 and many of Al's, dimerise. Formulas show which atoms are joined, and no multiple bonds.", "method": {"program": "PySCF 2.15.1, in Gaussian basis sets with density fitting. Elements beyond Kr have scalar-relativistic core potentials, and lighter ones no relativity.", "search": "The learned potential OrbMol-v2 searched each molecule's shapes, conformers and spins. It sought the path from random guesses with the bonds half made, and by drawing the free molecules together, and followed each saddle down on both sides. Isomers of one complex are taken to interconvert freely.", "structures": "The lowest few forms of each molecule and the lowest path's saddles were relaxed in ωB97X-D3(BJ), in def2-TZVP with def2-SVP on C and H. So were that path's intermediates, and the reactants' complex and the deepest one where the potential binds them by over 34 kJ/mol, in one whole spin. That functional also gave the harmonic vibrations (by finite differences), the dipoles, the Mayer bond orders and the Hirshfeld charges, whose free atoms are spherical, spin-restricted Hartree–Fock ones.", "energies": "Single points on those structures in def2-TZVPD, with no counterpoise correction. ωB97M-V is the main method, and each molecule has the spin that is lowest in it. Open shells are unrestricted, and so is a singlet saddle, pair's complex or molecule with a partly filled d shell, where ωB97X-D3(BJ) finds that lower. Those states were tested for stability only in that functional, from which the others start. The d⁰ molecules of Cr, Ru and Os were tested too, unless a doubt says otherwise, but are taken as open shells only where all four functionals prefer that by 8 kJ/mol or more, since exact exchange favours it. Other singlet molecules are restricted and untested. r²SCAN has no exact exchange, and usually puts barriers too low. Spin–orbit coupling is left out, but for the levels of free O, OH and halogen atoms, which are from separate first-order PBE0 runs in our DFT code.", "thermal_terms": "Ideal gases at 1 bar, of rigid rotors with unscaled harmonic vibrations, each in one conformer. The entropy of modes under about 100 cm⁻¹ is damped by Grimme's formula. All the methods share these terms.", "rates": "Transition-state theory from the free reactants over each saddle, with Eckart's tunnelling. That is in series with their meeting, as hard spheres 5 Å across, and with the products' parting, by detailed balance with such a meeting (or for a single product, with its falling apart at kT/h). They're forward rates, in the limit of high pressure, with any complex in a steady state. An error of 10 kJ/mol changes one eightfold at 300 °C. The shared entropies' error can be tenfold too, and isn't in the spread."}, "known_errors": ["Against measurements on small molecules, ωB97M-V missed three of our five marks. Its reaction enthalpies are off by 7 kJ/mol on average (8%) in 27 cases with no transition metal, which passed, and by 20 (24%) in 14 with one, which missed. Its 16 rates of abstraction are off threefold on average, which passed. Its 12 other rates are off twentyfold, and their changes between like cases by 106%, which missed. The worst are its only two of transition metals: Ti(NMe2)4 with NH3 is ten million times too slow, for no known reason, and Fe(CO)4 with H2, which changes spin, 20,000 times too fast. Its 20 activation energies are off by 7 kJ/mol (42%), which missed. In that order CCSD(T), which lacks that Ti case, is off by 6%, 16%, elevenfold, eightfold and 21%. Four more cases have no calculated rate. Nearly all the rates are of silanes and germanes, and none is of Mo, W, Ru, Rh or Ir, nor of an exchange between centres, a silylation, an addition to an oxo or a transfer of O.", "In 47 random cases with a rate, most of them small, a separate search from other random starts gave one over ten times higher in 1 (2%), by 300,000 times, and over ten times lower in 2.", "DFT refines only the potential's lowest saddle for a stage, unless that fails. "], "molecules": {"MoHCp(CO)3": {"spin": "singlet", "reacting_bonds": ["Mo–H 1.70 Å, order 0.72"], "charges_e": ["Mo +0.30"], "dipole_D": 3.69, "symmetry_number": 1}, "SiH2": {"spin": "singlet", "dipole_D": 0.27, "symmetry_number": 2}, "Mo(SiH3)Cp(CO)3": {"spin": "singlet", "reacting_bonds": ["Mo–Si 2.54 Å, order 0.81", "Si–H 1.49 Å, order 0.93"], "charges_e": ["Mo +0.29", "Si +0.13"], "dipole_D": 4.25, "symmetry_number": 1}}, "the_parted_bond_in_the_product": "Mo–H 3.36 Å, order 0.02", "reaction_enthalpy_at_298_K_kJ_mol": {"ωB97M-V": -261.7, "PW6B95-D3(BJ)": -277.5, "PBE0-D3(BJ)": -286.6, "r²SCAN-D4": -289.8, "range": "28.1 kJ/mol, 10% of their mean size", "signs": "agree"}, "of_which_zero_point_kJ_mol": 19.6, "reaction_entropy_at_298_K_J_mol_K": -166.5, "ωB97M-V_reaction_free_energy_at_1_bar_kJ_mol": {"100 °C": -199.4, "200 °C": -182.6, "300 °C": -165.8, "400 °C": -149.2}, "paths": [{"whole_spin": "singlet", "tries": 96, "path": "The lowest found. A lower one may exist.", "stages": [{"saddle_between": "the reactants' complex and the product, by descents in DFT", "imaginary_mode_cm-1": "724i", "enthalpy_over_the_free_reactants_at_298_K_kJ_mol": {"ωB97M-V": -57.1, "PW6B95-D3(BJ)": -88.8, "PBE0-D3(BJ)": -92.1, "r²SCAN-D4": -102.7, "range": "45.6 kJ/mol, 54% of their mean size", "signs": "agree"}, "of_which_zero_point_kJ_mol": 9.4, "entropy_at_298_K_J_mol_K": -162.0, "parting": ["Mo–H 2.23 Å, order 0.22"], "forming": ["Mo–Si 2.96 Å, order 0.60", "Si–H 1.53 Å, order 0.68"], "charge_on_the_first_reactants_atoms_e": 0.17, "structure_Å": "Mo 0.00 0.00 0.00; C -2.24 -0.08 -0.43; H -2.63 -0.05 -1.45; C -2.04 1.04 0.43; H -2.24 2.08 0.18; C -1.58 0.55 1.68; H -1.36 1.16 2.56; C -1.46 -0.86 1.60; H -1.13 -1.53 2.40; C -1.88 -1.26 0.29; H -1.94 -2.29 -0.07; C 0.36 -0.93 -1.70; O 0.53 -1.49 -2.69; C 0.63 1.55 -1.11; O 0.93 2.45 -1.74; C 1.47 -1.22 0.59; O 2.28 -1.95 0.96; H 1.95 0.93 0.54; Si 1.63 1.64 1.86; H 0.53 2.63 1.65; H 1.14 0.65 2.87"}], "lowest_complexes_found": [{"what": "the reactants' complex", "enthalpy_over_the_free_reactants_at_298_K_kJ_mol": {"ωB97M-V": -59.6, "PW6B95-D3(BJ)": -70.4, "PBE0-D3(BJ)": -74.3, "signs": "agree"}, "entropy_at_298_K_J_mol_K": -145.2, "parting": ["Mo–H 1.77 Å, order 0.54"], "forming": ["Mo–Si 3.08 Å, order 0.39", "Si–H 1.78 Å, order 0.31"], "charge_on_the_first_reactants_atoms_e": 0.31}]}], "rates": {"°C": [100, 200, 300, 400], "log10_rate_constant_cm3_per_molecule_and_s": {"ωB97M-V": [-9.4, -9.4, -9.6, -10.1], "PW6B95-D3(BJ)": [-9.4, -9.3, -9.3, -9.3], "PBE0-D3(BJ)": [-9.4, -9.3, -9.3, -9.2], "r²SCAN-D4": [-9.4, -9.3, -9.3, -9.2], "range": [0.0, 0.1, 0.3, 0.9]}, "ωB97M-V_log10_chance_per_collision": [0.0, -0.1, -0.4, -0.9], "ωB97M-V_limited_at_300_°C_by": "a saddle", "ωB97M-V_tunnelling_factor_at_the_highest_saddle": [1.0, 1.0, 1.0, 1.0]}, "doubts": ["A single product has to lose its energy in collisions, so at a reactor's low pressure the rate can be far lower, or the product may fall apart in another way.", "Some of these results are doubtful; see the notes after them."], "notes_on_the_results": {"doubts": ["DFT didn't confirm the potential's lowest saddle for a stage of the singlet path, so the one given is from its next, which was up to 39 kJ/mol higher.", "Its highest saddle lies below the free reactants in electronic energy, where transition-state theory overstates the rate. No barrier was sought on the way into the complex before it."]}, "run_times": ["search over shapes, conformers and spins, with the learned potential OrbMol-v2, 3 runs (3 to 21 atoms): 13 to 160 s each on 4 vCPUs (AMD EPYC, Intel Xeon).", "ωB97X-D3(BJ) relaxations and vibrations, and single points in four functionals, in PySCF (18 atoms): 3,299 s on 8 vCPUs (AMD EPYC).", "ωB97X-D3(BJ) relaxations and vibrations, and single points in four functionals, in PySCF (3 atoms): 13 s on 4 vCPUs (AMD EPYC).", "ωB97X-D3(BJ) relaxations and vibrations, and single points in four functionals, in PySCF (21 atoms): 3,405 s on 16 vCPUs (AMD EPYC).", "search for a reaction's path, with the learned potential OrbMol-v2 (21 atoms): 1,181 s on 16 vCPUs (AMD EPYC).", "ωB97X-D3(BJ) single points along a path, and a saddle search from its top, in PySCF (21 atoms): 3,992 s on 16 vCPUs (Intel Xeon).", "ωB97X-D3(BJ) saddle search and vibrations, and single points in four functionals, in PySCF (21 atoms): 10,359 s on 16 vCPUs (AMD EPYC).", "ωB97X-D3(BJ) descents from a saddle, in PySCF (21 atoms): 3,021 s on 16 vCPUs (Intel Xeon).", "ωB97X-D3(BJ) relaxation of a complex, its vibrations, and single points in four functionals, in PySCF, 2 runs (21 atoms): 2,736 to 2,977 s each on 16 vCPUs (AMD EPYC, Intel Xeon)."]}